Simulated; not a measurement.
{"formula": "Y2Sc3Si4", "space_group": "Pnma", "property": "Bader charges", "method": {"name": "r²SCAN, with Bader's analysis of the density", "program": "our DFT code", "known_error": "In our tests on over 100 crystals, our DFT code's and VASP's mean charges of an element differed by 0.01 e in the median, and by about 0.3 e at most, in perchlorates, where our DFT code's match a calculation with all the electrons."}, "notes": ["Sites are numbered by element in the order of the structure's list, and are given only where an element's atoms differ by 0.05 e or more.", "A Bader charge is not an oxidation state: in a salt it's usually smaller, and in an alloy it also counts how the atoms share the space.", "Our own script averages the atoms' charges, and gives any maximum of the density on a bond between two like atoms of a non-metal or metalloid to those atoms.", "Electrons between the atoms, as in an electride, count as an atom's unless the density has a maximum there."], "values": {"mean_charges_e": {"Y": 1.58, "Sc": 1.47, "Si": -1.89}, "charges_of_unlike_sites_e": {"Si1": -1.85, "Si2": -1.97, "Si3": -1.87}, "mean_basin_volumes_Å3": {"Y": 16.5, "Sc": 11.8, "Si": 28.7}}, "structure": {"cell": {"a": 7.092, "b": 13.987, "c": 7.402}, "sites": [["Y", "8d", 0.0111, 0.0974, 0.176], ["Sc", "4c", 0.3373, 0.25, 0.002], ["Sc", "8d", 0.1698, 0.1257, 0.6765], ["Si", "4c", 0.2138, 0.25, 0.3732], ["Si", "4c", 0.4664, 0.25, 0.6162], ["Si", "8d", 0.1578, 0.5388, 0.4645]], "relaxed_in": "r²SCAN", "starting_structure": "a guess, made by putting other elements into another crystal's structure, and relaxing or resizing it with learned potentials"}, "ground_state": {"method": "r²SCAN", "program": "our DFT code", "energy_above_hull_meV_per_atom": 0, "magnetic_order": "none"}, "run_times": {"this_property": ["Our DFT code, r²SCAN single point with Bader charges (36 atoms, 144 k-points): 53 s on 16 vCPUs (Intel Xeon)."]}}